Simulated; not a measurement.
{"film": "amorphous In₂O₃", "defect": "one H in an oxygen vacancy", "series": "Single H atoms in oxygen vacancies in amorphous In₂O₃, from site to site", "method": "Plane-wave PAW DFT in our DFT code, at the one k-point (¼, ¼, ¼) and at the film's own fixed lattice. r²SCAN found the structures, with the middle of a smooth cutoff at 330 eV in the searches and then at 540 eV. HSE06, DD-PBE0 and HISS are single points at those structures, at 510 eV. DD-PBE0 has 1/ε∞ = 0.243 of exact exchange, by the film's calculated ε∞, and HISS is a double range-separated hybrid. An even number of electrons was relaxed without spin, and then tested for a lower magnetic state in r²SCAN, but in the hybrids only at saddles with a narrow gap. \"HSE06, relaxed\" is no single point, but has each structure converged again in HSE06. At each charge DFT relaxed starting structures about the site, and for a full shell that stayed there a learned potential proposed more. The lowest form at the site was taken, which needn't be the lowest in the cell. Where hops were searched, it then settled, step by step, into any lower minimum that it reaches with its electrons kept, either over less than 0.2 eV or, if that minimum is no hop away, by a way no higher than its lowest hop. Values are for the settled form unless they say otherwise. Only forms with the H on metal were searched, and a hydroxyl beside trapped electrons may lie lower. Further electrons count as the defect's if a metal within 4.2 Å of the H has a good share of them, so their trap may be a new bond beside it. Some starts at −1 moved metals or an O by 1 to 3 Å to make room for one, and how fast such a form arises is unknown. The learned potential followed up only the first round of those starts, and only where that gave a new or lower form. A hop moves an O or H by over 1.5 Å to another site, or changes what an H is bonded to. It keeps any trapped electrons at every minimum and saddle on its way, and in r²SCAN has a barrier back of at least 0.15 eV. Its barrier is r²SCAN's highest saddle over the start, with no zero-point energy or correction for images. Where it has several, those within 0.1 eV of that one were tested too, and some lower ones, as where its prefactor is large. Its rate adds the waiting time over any of them that lengthens the wait by a quarter or more in some method. An untested one may still be the slowest. A rate is along that one way, and counts no time in any minimum but the start. A hop's end may fall further. A single hop may be undone, so these aren't the activation energies of diffusion. Climbing-image nudged elastic bands (NEBs) ran towards the likeliest neighbouring minima. A saddle was sought at each hump, and any that converged was relaxed down both sides, until saddles, or NEBs with no hump, joined the two ends, or a few rounds had run. The lowest hops found are given, with each sort of end in turn. Rates are from harmonic transition-state theory with quantum modes and no thermal expansion, times Skodje and Truhlar's tunnelling factor for a parabolic barrier. A prefactor is one saddle's rate divided by exp(−barrier/kT), so it includes the zero-point energy, which the barrier leaves out. Every method's rate has r²SCAN's prefactor, in which any other mode within 15 cm⁻¹ of zero counts as 15. The modes are the whole cell's, at the lower cutoff. Structures and charges are r²SCAN's. In, Ga and Zn count as bonded to O within 2.65, 2.35 and 2.5 Å, and to H within 2.45, 2.2 and 2.25. A bond to O is broken or made if it passes that by 0.15 Å on both sides. Coordinates are in Å from the O, the vacant site, the H or the middle of two H.", "film's_making": "The film is modelled by 7 cubic, periodic and stoichiometric cells of 180 atoms, with no surface and no hydrogen of their own. A learned potential cooled each from a melt, at 30 K/ps from 1,900 to 700 K, at no pressure. Most compositions were cooled more slowly, but those like this one then tend to crystallise. 5 more of this film's cells were dropped for beginning to crystallise. r²SCAN relaxed the cells to zero pressure, though a cube keeps a shear stress of about 1 GPa, and aged them: it put a vacancy (neutral, and +2) or a proton at each O, or a hydride beside each metal atom, relaxed, undid that and relaxed again, and kept any form that was over 0.04 eV lower with no O–O or metal–metal bond. A wider search can still find lower ones. A sputtered or ALD film isn't made so, and its structure may differ.", "known_errors": "At 34 sites r²SCAN's search was repeated with twice the effort and another seed. Of their 50 lowest barriers, 37 stayed within 0.05 eV. The rest moved by a median of 24%, and three several-fold, mostly as the defect began in another form. At the full cutoff and with opposite finite differences, 12 hops' r²SCAN prefactors moved by 0.08 of a decade (root mean square; 20%), but the harmonic approximation itself wasn't tested. Converged again in cells eight times as large, in r²SCAN at the lower cutoff, 61 barriers moved by 0.10 eV (root mean square; 12% of their mean), and most where the defect rearranges the film widely. Nine more had saddles whose filled level lay over r²SCAN's conduction edge or within 0.3 eV of it, and at least four of those ionised. Even with their electrons kept at the defect, the nine fell by 25% on average (17% in HSE06 at those structures), and two by over 75%. At the same structures, 31 r²SCAN barriers differed in VASP by 0.05 eV (root mean square; 6%). Against the RPA at the same structures, 36 barriers of defects with H were on average 12% lower in r²SCAN, and 7 to 8% in HSE06 and DD-PBE0, while HISS's scattered by 12%. For 24 of bare vacancies, the root mean square difference was 5% in HSE06 and DD-PBE0, 10% in r²SCAN and 14% in HISS.", "lab_check": "We found no measured barrier or rate that is known to be this defect's, so these values are unchecked. Models of films' anneals and transistors' drift that were built on like calculations have missed their tests against measurements.", "cell": {"atoms": "In72 O108", "side_Å": 13.59, "film's_density_g/cm³": 6.77}, "site": "cell 7, site 129 (In4), an O that was chosen at random, apart from its cell's others", "charges": [{"charge": "+1", "start": {"vacant_O_site_in_the_perfect_film": {"its_metals_(and_how_many_O_each_has)": "In at 2.09 Å (6 O), In at 2.14 Å (6 O), In at 2.21 Å (5 O), In at 2.27 Å (6 O)", "Bader_charge_e": -1.3, "electron's_potential_energy_over_the_mean_at_O_eV": 0.04}, "hydrogen_is": "H on metal", "hydrogen": [{"nearest_O_Å": 2.653, "its_metals": "In at 1.91 Å (5 O), In at 2.08 Å (5 O)", "Bader_charge_e": -0.5}]}, "search": "36 relaxations at neighbouring places, 15 NEBs and 16 saddles", "ionising": "It can give electrons to the conduction band, as it becomes a hydroxyl. In r²SCAN the lowest such way found has its top 1.34 eV over the start. That is only an upper bound, and has no rate, since the band lies well over its true edge at this k-point. That way is lower than any hop that was found at this charge, so in r²SCAN it would probably ionise first.", "hops": [{"hop": "from H on metal to a hydroxyl", "saddles_on_the_way": 1, "H_moves_Å": [2.76], "film's_change": {"furthest_move": "O by 0.48 Å", "bonds_broken": "1 In–O"}, "saddle": {"its_unstable_mode_moves_most": "H", "hydrogen": [{"nearest_O_Å": 1.477, "its_metals": "In at 1.81 Å (4 O), In at 2.08 Å (5 O)", "Bader_charge_e": -0.08}], "atoms_within_3.5_Å_of_the_moving_H_xyz": "H 0.00 0.00 0.00; O -1.04 -0.35 -0.99; In 0.40 0.75 1.60; In 0.74 0.54 -1.87; O 1.83 -1.24 -1.48; O -1.70 1.58 1.32; In -2.30 1.41 -0.71; O -0.48 -2.64 1.19; In -1.79 -2.26 -0.58; O -0.62 2.26 -1.85; O 2.03 -0.76 2.06; In 2.96 -1.09 0.24; O -0.42 -0.03 3.40", "imaginary_wavenumber_cm⁻¹": 997}, "end": {"hydrogen_is": "a hydroxyl", "hydrogen": [{"nearest_O_Å": 0.972, "next_O_Å": 2.29, "between_those_O_Å": 2.9, "nearest_O's_metals": "In at 2.14 Å (5 O), In at 2.29 Å (5 O), In at 2.32 Å (6 O)", "Bader_charge_e": 0.55}], "trapped_electrons": {"of_the_highest_filled_level": "In with 4 O has 22% (and gains 0.78 e), In with 5 O has 9% (and gains 0.27 e)", "closest_of_those_metals": "In–In at 3.15 Å, against 3.32 in the perfect film"}}, "end_over_the_start_eV": {"r²SCAN": 0.43, "HSE06": 0.36, "DD-PBE0": 0.37, "HISS": 0.56, "HSE06, relaxed": 0.35}, "barrier_eV": {"r²SCAN": 1.43, "HSE06": 1.44, "DD-PBE0": 1.45, "HISS": 1.61, "HSE06, relaxed": 1.44}, "barrier's_range_across_methods": {"eV": 0.18, "percent_of_their_mean": 12}, "repeats": [{"method": "Exact exchange with RPA correlation in our DFT code, on r²SCAN's orbitals, with a screening cutoff of 200 eV and at the same k-point and structures. The program warns of so coarse a mesh, but in one InGaZnO₄ cell a 2×2×2 one moved a level and two barriers by under 0.01 eV (about 1% of a barrier).", "barrier_eV": 1.53}], "zero-point_change_eV": -0.04, "rates": {"100 °C": {"prefactor_THz": 93.0, "log10_of_the_rate_per_second": {"r²SCAN": -5.4, "HSE06": -5.5, "DD-PBE0": -5.6, "HISS": -7.8, "HSE06, relaxed": -5.5}, "range_in_decades": 2.4, "H's_rate_over_D's": 2.2}, "250 °C": {"prefactor_THz": 57.0, "log10_of_the_rate_per_second": {"r²SCAN": -0.1, "HSE06": -0.2, "DD-PBE0": -0.2, "HISS": -1.8, "HSE06, relaxed": -0.1}, "range_in_decades": 1.7, "H's_rate_over_D's": 1.7}, "400 °C": {"prefactor_THz": 47.0, "log10_of_the_rate_per_second": {"r²SCAN": 2.9, "HSE06": 2.9, "DD-PBE0": 2.8, "HISS": 1.6, "HSE06, relaxed": 2.9}, "range_in_decades": 1.3, "H's_rate_over_D's": 1.5}}}, {"hop": "from H on metal to a hydroxyl", "saddles_on_the_way": 1, "H_moves_Å": [3.21], "film's_change": {"furthest_move": "O by 0.92 Å", "move_over_0.5_Å": "1 O", "bonds_broken": "2 In–O", "bonds_made": "2 In–O"}, "saddle": {"its_unstable_mode_moves_most": "H", "hydrogen": [{"nearest_O_Å": 1.394, "next_O_Å": 2.44, "between_those_O_Å": 2.89, "nearest_O's_metals": "In at 2.13 Å (5 O), In at 2.19 Å (5 O), In at 2.24 Å (5 O)", "its_metals": "In at 2.01 Å (4 O), In at 2.07 Å (5 O), In at 2.30 Å (5 O)", "Bader_charge_e": 0.0}], "atoms_within_3.5_Å_of_the_moving_H_xyz": "H 0.00 0.00 0.00; O 0.62 -0.75 -1.00; In -0.57 1.08 1.59; In -0.30 1.10 -1.73; In 2.14 -0.68 0.49; O -2.13 0.12 -1.19; O 1.12 -0.34 2.25; O -1.40 -2.13 1.30; In -2.71 -1.77 -0.48; O 1.35 -2.88 0.85; O 1.41 2.07 -2.18; In 0.15 -1.90 -2.87", "imaginary_wavenumber_cm⁻¹": 1330}, "end": {"hydrogen_is": "a hydroxyl", "hydrogen": [{"nearest_O_Å": 0.975, "next_O_Å": 2.08, "between_those_O_Å": 2.75, "nearest_O's_metals": "In at 2.29 Å (5 O), In at 2.30 Å (5 O), In at 2.32 Å (5 O)", "Bader_charge_e": 0.57}], "trapped_electrons": {"of_the_highest_filled_level": "In with 4 O has 21% (and gains 0.66 e), In with 5 O has 13% (and gains 0.38 e)", "closest_of_those_metals": "In–In at 2.97 Å, against 3.32 in the perfect film"}}, "end_over_the_start_eV": {"r²SCAN": 0.09, "HSE06": 0.07, "DD-PBE0": 0.07, "HISS": 0.3, "HSE06, relaxed": 0.05}, "barrier_eV": {"r²SCAN": 1.66, "HSE06": 1.74, "DD-PBE0": 1.74, "HISS": 2.04, "HSE06, relaxed": 1.73}, "barrier's_range_across_methods": {"eV": 0.38, "percent_of_their_mean": 21}, "zero-point_change_eV": -0.07, "rates": {"100 °C": {"prefactor_THz": 780.0, "log10_of_the_rate_per_second": {"r²SCAN": -7.5, "HSE06": -8.6, "DD-PBE0": -8.7, "HISS": -12.6, "HSE06, relaxed": -8.5}, "range_in_decades": 5.1, "H's_rate_over_D's": 3.9}, "250 °C": {"prefactor_THz": 240.0, "log10_of_the_rate_per_second": {"r²SCAN": -1.6, "HSE06": -2.4, "DD-PBE0": -2.4, "HISS": -5.3, "HSE06, relaxed": -2.3}, "range_in_decades": 3.6, "H's_rate_over_D's": 2.1}, "400 °C": {"prefactor_THz": 160.0, "log10_of_the_rate_per_second": {"r²SCAN": 1.8, "HSE06": 1.2, "DD-PBE0": 1.2, "HISS": -1.0, "HSE06, relaxed": 1.2}, "range_in_decades": 2.8, "H's_rate_over_D's": 1.7}}}, {"hop": "H moves among the metals", "saddles_on_the_way": 1, "H_moves_Å": [4.28], "film's_change": {"furthest_move": "O by 0.64 Å", "move_over_0.5_Å": "5 O", "bonds_broken": "3 In–O", "bonds_made": "3 In–O"}, "saddle": {"its_unstable_mode_moves_most": "H", "hydrogen": [{"nearest_O_Å": 2.168, "its_metals": "In at 1.86 Å (6 O), In at 1.92 Å (4 O), In at 2.27 Å (6 O)", "Bader_charge_e": -0.46}], "atoms_within_3.5_Å_of_the_moving_H_xyz": "H 0.00 0.00 0.00; In -1.00 -1.42 -0.66; In 1.30 1.00 -1.01; O 0.60 1.96 0.71; In -0.16 0.54 2.20; O 0.67 -0.86 -2.10; O -0.93 -1.52 1.56; O -2.69 -0.02 -0.48; O 1.63 -0.66 2.27; O 0.47 -3.04 -0.39; In -2.50 1.96 0.32; In 1.02 -2.69 1.64; O -2.17 1.46 2.30", "imaginary_wavenumber_cm⁻¹": 182}, "end": {"hydrogen_is": "H on metal", "hydrogen": [{"nearest_O_Å": 2.33, "its_metals": "In at 1.93 Å (4 O), In at 2.08 Å (6 O), In at 2.32 Å (4 O)", "Bader_charge_e": -0.47}]}, "end_over_the_start_eV": {"r²SCAN": 1.62, "HSE06": 1.72, "DD-PBE0": 1.72, "HISS": 1.89, "HSE06, relaxed": 1.67}, "barrier_eV": {"r²SCAN": 1.88, "HSE06": 1.95, "DD-PBE0": 1.95, "HISS": 2.13, "HSE06, relaxed": 1.91}, "barrier's_range_across_methods": {"eV": 0.25, "percent_of_their_mean": 13}, "zero-point_change_eV": -0.02, "rates": {"100 °C": {"prefactor_THz": 65.0, "log10_of_the_rate_per_second": {"r²SCAN": -11.6, "HSE06": -12.5, "DD-PBE0": -12.5, "HISS": -15.0, "HSE06, relaxed": -11.9}, "range_in_decades": 3.4, "H's_rate_over_D's": 1.0}, "250 °C": {"prefactor_THz": 74.0, "log10_of_the_rate_per_second": {"r²SCAN": -4.3, "HSE06": -4.9, "DD-PBE0": -4.9, "HISS": -6.6, "HSE06, relaxed": -4.5}, "range_in_decades": 2.4, "H's_rate_over_D's": 1.1}, "400 °C": {"prefactor_THz": 80.0, "log10_of_the_rate_per_second": {"r²SCAN": -0.2, "HSE06": -0.7, "DD-PBE0": -0.7, "HISS": -2.0, "HSE06, relaxed": -0.4}, "range_in_decades": 1.9, "H's_rate_over_D's": 1.1}}}]}], "note_on_the_runs": "A run of rough relaxations has up to four, with the time of all and the steps of the longest.", "run_times": ["rough r²SCAN relaxations of a search, in our DFT code, 9 runs (180 atoms): 360 to 695 s each on 8 vCPUs (AMD EPYC).", "rough r²SCAN bands, with their saddles and descents, in our DFT code, 15 runs (180 atoms): 188 to 2,334 s each on 8 vCPUs (AMD EPYC).", "r²SCAN saddle search and single point, in our DFT code, 4 runs (180 atoms): 387 to 453 s each on 8 vCPUs (AMD EPYC).", "single points in HSE06, DD-PBE0, HISS, with the search for lower states, in our DFT code, 6 runs (180 atoms): 44 to 66 s each on one H200.", "HSE06 saddle search and single point, in our DFT code, 3 runs (180 atoms): 34 to 51 s each on one H200.", "r²SCAN relaxation and single point, in our DFT code, 3 runs (180 atoms): 313 to 356 s each on 8 vCPUs (AMD EPYC).", "HSE06 relaxation and single point, in our DFT code, 3 runs (180 atoms): 26 to 35 s each on one H200.", "the whole cell's rough r²SCAN force constants, by finite differences, in our DFT code, 4 runs (180 atoms): 222 to 243 s each on one H200.", "single point with r²SCAN, then the RPA, in our DFT code, 2 runs (180 atoms): 119 to 120 s each on one H200."]}